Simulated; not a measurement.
{"series": "Wet etching of Si(SiH₃)₂(OH)–SiH₃ by HO₂⁻, as an oxidant", "what_changes": "the number of explicit waters", "about": "These values are gathered from the members' own records, and the series may have further members that aren't given here. A pair of members is compared in the methods that have both. The methods disagree on it if two put it in opposite orders, each by more than any stated margin, and it's otherwise too close to tell if one is within that margin. Signs are counted likewise. A percentage is null where the mean size is within the margin. Agreement between methods doesn't show that they're right.", "quantities": [{"quantity": "the free-energy barrier at 25 °C, in kJ/mol, as the largest rise from the separate reactants, their complex or an intermediate", "methods_and_checks": ["Each cluster is a free molecule, whose name gives the bond that breaks after a dash, or as atoms 1 and 2 of its SMILES, and one step's rate isn't a film's etch rate. The functionals' values are def2-TZVPD single points by PySCF 2.15.1, in SMD water unless another continuum is named, on B3LYP-D4's structures, which a learned potential proposed, and with B3LYP-D4's vibrations. Any CCSD(T) is Psi4 1.11's DLPNO, with MP2's correction to the basis limit and ωB97M-V's solvation. The separate reactants are the cluster alone, and the etchant with its waters, each at 1 mol/L but for water, which is pure. Every method's barrier is along the path whose top is the lowest found by ωB97M-V, though it may start from a minimum beside that path, and every method's highest free energy is on that same path, which needn't be the lowest by the other methods. These calculations missed their check against measurements. ωB97M-V's barriers are 13 kJ/mol (17%) off on average for molecules in water, and order 49 of 53 clearly different pairs rightly, but its differences are about as far off as the measured ones are large. Against films' etch rates it's 27 kJ/mol (30%) off for Si, Ge and their compounds, and 44 (54%) too low for metals' oxides. It orders only 24 of 35 clear pairs of films rightly, and wrongly makes nitride faster than silica in dilute HF, and Ge slower than Si in H₂O₂.", {"for": ["no further water molecules", "1 further water molecule"], "about": "The continuum alone hydrates a small ion too weakly, so with few waters the separate reactants lie too high, by tens of kJ/mol where there are none, and the levels above them are too low. The barrier can still be much higher, with so little water to carry a proton or hydrate the group that leaves."}, "In our oxidations by peroxides, ωB97M-V is on average 14 kJ/mol (about 12% of the barrier) above CCSD(T) at 100 highest saddles whose O–O is over 1.7 Å, by up to 49, but on average level with it at 292 shorter ones. So a barrier with a long O–O is probably too high, and its choice between two mechanisms with unlike O–O lengths is unreliable.", "The products' complex is the lowest oxidised form that was found, which may lie further steps beyond the last saddle."], "members": [{"member": "no further water molecules", "note": "Oxidation in several steps.", "ωB97M-V": 38.2, "PBE0-D3(BJ)": 50.0, "r²SCAN-D4": 46.4, "LC-ωPBE-D3(BJ)": 44.7, "CCSD(T)": 43.0, "ωB97M-V in C-PCM": 42.6}, {"member": "1 further water molecule", "note": "Oxidation in several steps. Its record lists a doubt.", "ωB97M-V": 23.8, "PBE0-D3(BJ)": 33.8, "r²SCAN-D4": 32.0, "LC-ωPBE-D3(BJ)": 29.6, "CCSD(T)": 31.0, "ωB97M-V in C-PCM": 21.5}, {"member": "2 further water molecules", "note": "Oxidation in several steps.", "ωB97M-V": 21.9, "PBE0-D3(BJ)": 33.4, "r²SCAN-D4": 29.9, "LC-ωPBE-D3(BJ)": 43.3, "CCSD(T)": 27.9, "ωB97M-V in C-PCM": 22.1}, {"member": "3 further water molecules", "note": "Oxidation in several steps.", "ωB97M-V": 30.6, "PBE0-D3(BJ)": 41.8, "r²SCAN-D4": 37.4, "LC-ωPBE-D3(BJ)": 54.2, "CCSD(T)": 37.2, "ωB97M-V in C-PCM": 30.5}, {"member": "4 further water molecules", "note": "Oxidation in several steps.", "ωB97M-V": 39.8, "PBE0-D3(BJ)": 44.3, "r²SCAN-D4": 39.8, "LC-ωPBE-D3(BJ)": 69.0, "ωB97M-V in C-PCM": 35.1}, {"member": "6 further water molecules", "note": "Oxidation in several steps.", "ωB97M-V": 34.8, "PBE0-D3(BJ)": 45.2, "r²SCAN-D4": 39.0, "LC-ωPBE-D3(BJ)": 49.5, "ωB97M-V in C-PCM": 33.5}], "agreement": {"margin": 4.0, "all methods": {"on_each_member's_sign": {"agree": 6, "disagree": 0}, "on_each_pair's_order": {"agree": 7, "disagree": 4, "too_close_to_tell": 4}}, "PBE0-D3(BJ) against ωB97M-V": {"on_each_member's_sign": {"agree": 6, "disagree": 0}, "on_each_pair's_order": {"agree": 9, "disagree": 0, "too_close_to_tell": 6}, "mean_difference": 9.9, "mean_absolute_difference_as_percent_of_the_mean_size": 31.4, "mean_absolute_difference_in_changes_between_members_as_percent_of_their_mean_size": 30.5}, "r²SCAN-D4 against ωB97M-V": {"on_each_member's_sign": {"agree": 6, "disagree": 0}, "on_each_pair's_order": {"agree": 9, "disagree": 0, "too_close_to_tell": 6}, "mean_difference": 5.9, "mean_absolute_difference_as_percent_of_the_mean_size": 18.7, "mean_absolute_difference_in_changes_between_members_as_percent_of_their_mean_size": 39.6}, "LC-ωPBE-D3(BJ) against ωB97M-V": {"on_each_member's_sign": {"agree": 6, "disagree": 0}, "on_each_pair's_order": {"agree": 9, "disagree": 2, "too_close_to_tell": 4}, "mean_difference": 16.9, "mean_absolute_difference_as_percent_of_the_mean_size": 53.5, "mean_absolute_difference_in_changes_between_members_as_percent_of_their_mean_size": 127.8}, "ωB97M-V in C-PCM against ωB97M-V": {"on_each_member's_sign": {"agree": 6, "disagree": 0}, "on_each_pair's_order": {"agree": 10, "disagree": 0, "too_close_to_tell": 5}, "mean_difference": -0.633, "mean_absolute_difference_as_percent_of_the_mean_size": 6.9, "mean_absolute_difference_in_changes_between_members_as_percent_of_their_mean_size": 39.6}, "CCSD(T) against ωB97M-V": {"on_each_member's_sign": {"agree": 4, "disagree": 0}, "on_each_pair's_order": {"agree": 5, "disagree": 0, "too_close_to_tell": 1}, "mean_difference": 6.15, "mean_absolute_difference_as_percent_of_the_mean_size": 21.5, "mean_absolute_difference_in_changes_between_members_as_percent_of_their_mean_size": 14.0}}}, {"quantity": "the path's highest free energy above the separate reactants at 25 °C, in kJ/mol", "methods_and_checks": ["Each cluster is a free molecule, whose name gives the bond that breaks after a dash, or as atoms 1 and 2 of its SMILES, and one step's rate isn't a film's etch rate. The functionals' values are def2-TZVPD single points by PySCF 2.15.1, in SMD water unless another continuum is named, on B3LYP-D4's structures, which a learned potential proposed, and with B3LYP-D4's vibrations. Any CCSD(T) is Psi4 1.11's DLPNO, with MP2's correction to the basis limit and ωB97M-V's solvation. The separate reactants are the cluster alone, and the etchant with its waters, each at 1 mol/L but for water, which is pure. Every method's barrier is along the path whose top is the lowest found by ωB97M-V, though it may start from a minimum beside that path, and every method's highest free energy is on that same path, which needn't be the lowest by the other methods. These calculations missed their check against measurements. ωB97M-V's barriers are 13 kJ/mol (17%) off on average for molecules in water, and order 49 of 53 clearly different pairs rightly, but its differences are about as far off as the measured ones are large. Against films' etch rates it's 27 kJ/mol (30%) off for Si, Ge and their compounds, and 44 (54%) too low for metals' oxides. It orders only 24 of 35 clear pairs of films rightly, and wrongly makes nitride faster than silica in dilute HF, and Ge slower than Si in H₂O₂.", {"for": ["no further water molecules", "1 further water molecule"], "about": "The continuum alone hydrates a small ion too weakly, so with few waters the separate reactants lie too high, by tens of kJ/mol where there are none, and the levels above them are too low. The barrier can still be much higher, with so little water to carry a proton or hydrate the group that leaves."}, "In our oxidations by peroxides, ωB97M-V is on average 14 kJ/mol (about 12% of the barrier) above CCSD(T) at 100 highest saddles whose O–O is over 1.7 Å, by up to 49, but on average level with it at 292 shorter ones. So a barrier with a long O–O is probably too high, and its choice between two mechanisms with unlike O–O lengths is unreliable.", "The products' complex is the lowest oxidised form that was found, which may lie further steps beyond the last saddle."], "members": [{"member": "no further water molecules", "ωB97M-V": 9.3, "PBE0-D3(BJ)": 13.3, "r²SCAN-D4": 3.5, "LC-ωPBE-D3(BJ)": 17.2, "CCSD(T)": 11.9, "ωB97M-V in C-PCM": -7.2}, {"member": "1 further water molecule", "ωB97M-V": 12.6, "PBE0-D3(BJ)": 17.5, "r²SCAN-D4": 10.0, "LC-ωPBE-D3(BJ)": 21.8, "CCSD(T)": 16.8, "ωB97M-V in C-PCM": -3.7}, {"member": "2 further water molecules", "ωB97M-V": 17.9, "PBE0-D3(BJ)": 24.1, "r²SCAN-D4": 16.7, "LC-ωPBE-D3(BJ)": 42.4, "CCSD(T)": 22.7, "ωB97M-V in C-PCM": 9.8}, {"member": "3 further water molecules", "ωB97M-V": 29.7, "PBE0-D3(BJ)": 35.8, "r²SCAN-D4": 28.7, "LC-ωPBE-D3(BJ)": 54.2, "CCSD(T)": 35.8, "ωB97M-V in C-PCM": 24.6}, {"member": "4 further water molecules", "ωB97M-V": 39.8, "PBE0-D3(BJ)": 40.4, "r²SCAN-D4": 32.9, "LC-ωPBE-D3(BJ)": 69.0, "ωB97M-V in C-PCM": 29.2}, {"member": "6 further water molecules", "ωB97M-V": 34.8, "PBE0-D3(BJ)": 37.0, "r²SCAN-D4": 31.4, "LC-ωPBE-D3(BJ)": 49.5, "ωB97M-V in C-PCM": 20.6}], "agreement": {"margin": 4.0, "all methods": {"on_each_member's_sign": {"agree": 4, "disagree": 1, "too_close_to_tell": 1}, "on_each_pair's_order": {"agree": 12, "disagree": 1, "too_close_to_tell": 2}}, "PBE0-D3(BJ) against ωB97M-V": {"on_each_member's_sign": {"agree": 6, "disagree": 0}, "on_each_pair's_order": {"agree": 12, "disagree": 0, "too_close_to_tell": 3}, "mean_difference": 4.0, "mean_absolute_difference_as_percent_of_the_mean_size": 16.7, "mean_absolute_difference_in_changes_between_members_as_percent_of_their_mean_size": 17.6}, "r²SCAN-D4 against ωB97M-V": {"on_each_member's_sign": {"agree": 5, "disagree": 0, "too_close_to_tell": 1}, "on_each_pair's_order": {"agree": 12, "disagree": 0, "too_close_to_tell": 3}, "mean_difference": -3.48, "mean_absolute_difference_as_percent_of_the_mean_size": 14.5, "mean_absolute_difference_in_changes_between_members_as_percent_of_their_mean_size": 19.1}, "LC-ωPBE-D3(BJ) against ωB97M-V": {"on_each_member's_sign": {"agree": 6, "disagree": 0}, "on_each_pair's_order": {"agree": 13, "disagree": 1, "too_close_to_tell": 1}, "mean_difference": 18.3, "mean_absolute_difference_as_percent_of_the_mean_size": 76.3, "mean_absolute_difference_in_changes_between_members_as_percent_of_their_mean_size": 70.2}, "ωB97M-V in C-PCM against ωB97M-V": {"on_each_member's_sign": {"agree": 4, "disagree": 1, "too_close_to_tell": 1}, "on_each_pair's_order": {"agree": 13, "disagree": 0, "too_close_to_tell": 2}, "mean_difference": -11.8, "mean_absolute_difference_as_percent_of_the_mean_size": 49.1, "mean_absolute_difference_in_changes_between_members_as_percent_of_their_mean_size": 36.9}, "CCSD(T) against ωB97M-V": {"on_each_member's_sign": {"agree": 4, "disagree": 0}, "on_each_pair's_order": {"agree": 5, "disagree": 0, "too_close_to_tell": 1}, "mean_difference": 4.42, "mean_absolute_difference_as_percent_of_the_mean_size": 25.5, "mean_absolute_difference_in_changes_between_members_as_percent_of_their_mean_size": 16.7}}}]}